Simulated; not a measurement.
{"property": "nucleation of a metal on a surface: a small cluster", "metal": "Ti", "atoms": 2, "substrate": "W(110), with half a layer of O in threefold hollows (2×1)", "series": ["Ti clusters on W(110), with half a layer of O in threefold hollows (2×1), by the number of atoms", "Clusters of 2 atoms on W(110), with half a layer of O in threefold hollows (2×1), by the metal", "Clusters of 2 Ti atoms, by the substrate"], "slab": "The slab was cut from the bulk crystal, with 4 atomic layers. The lowest 2 are held at the bulk's places. Its cell has 72 atoms.", "method": "Plane-wave PAW DFT, with a dipole correction, a 3×3 k-mesh and 0.15 eV of Gaussian smearing, from which the energies are extrapolated to none. r²SCAN+rVV10 (cutoff 570 eV) chose the structures. RPBE (510 eV) and PBEsol (510 eV) relaxed those again wherever they give a value, with no wider search. All are on r²SCAN+rVV10's lattice. In the DFT code each final energy had a search for lower electronic states with collinear spins, which doesn't try every magnetic order. There is no spin–orbit, zero-point or thermal term, and no vibrations were calculated. The free atom is in each method's lowest state, which needn't be the real atom's.", "search": "The learned potentials PET-MAD-S v1.6.0 and PET-OMat-S v1.0.0 (with D3) and a third one relaxed 430 random, grown and altered starts, and any that split or came within 4.3 Å of its periodic image was dropped. r²SCAN+rVV10 at 450 eV on a 2×2 k-mesh shifted off Γ began to relax 8 of their low structures, and went on with 3, of which 2 had the full settings. A potential also chose some of the relaxations' steps, but every structure here ends on DFT's own forces (at most 0.06 eV/Å, or 0.08 in the other relaxed methods).", "definitions": "On the learned potentials most of this metal's clusters break bonds of this surface, so flat and heaped ones aren't compared. The energies are of the lowest structure that was met by relaxing clusters onto the surface, and include any reaction, so the binding against free atoms is only a lower bound. A positive binding is a gain.", "known_errors": "This method missed our own marks against measurements. In r²SCAN+rVV10, dimers' binding on metals had a median error of 47% (0.09 eV; always guessing the measured median gives 34%), too strong in 6 of 14, with the right sign in 10 of 11 changes over 0.1 eV. Lone atoms' binding, nearly all on metals, had a median error of 26% (0.53 eV; always guessing the measured median gives 15%), too strong in 21 of 26, with the right sign in 48 of 62 changes over 0.1 eV. Whether the flat cluster of six is the lower gave the observed wetting in 50 of 59 pairs, and wrongly said 'wets' in 9 and 'does not wet' in 0, while guessing that metals alone are wetted gets 50. No nitride, silica or passivated face was among these. A search of twice the effort from another seed, on 5 random pairs of this sort, ended over 0.1 eV lower for 3 of 10 structures and as much higher for 1 (by at most 0.6 eV, or 4% of that one's binding against free atoms).", "doubts": ["Some of these results are doubtful; see the notes after them."], "energies_eV": {"binding per atom, against lone adatoms": {"r²SCAN+rVV10": 0.78, "RPBE": 0.85, "PBEsol": 0.77}, "energy per atom over the bulk metal": {"r²SCAN+rVV10": -0.99, "RPBE": -1.06, "PBEsol": -0.86}, "binding per atom, against free atoms": {"r²SCAN+rVV10": 5.86, "RPBE": 5.87, "PBEsol": 6.68}}, "agreement_on_the_sign": {"binding per atom, against lone adatoms": "all 3 methods agree"}, "structures_in_r²SCAN+rVV10": {"surface_cell_ang": [[10.95, 0.0], [-3.65, 10.32]], "lowest": {"shape": "a line", "distances_between_neighbours_ang": [2.79], "each_atom's_nearest_in_the_slab_ang": ["O 1.81, O 2.01", "O 1.80, O 1.83"], "heights_over_the_clean_slab's_highest_atom_but_H_ang": [0.9, 1.11], "slab_bonds_parted": {"O–W": 5}, "largest_move_of_a_slab_atom_but_H_ang": 2.25, "bader_charge_e": 3.11, "atoms'_Hirshfeld_moments_muB": [0.0, 0.0], "moment_of_the_cell_muB": 0.0, "work_function_eV": 4.67, "binding_within_the_cluster_lifted_off_and_frozen_eV": 1.27, "binding_of_that_frozen_cluster_to_the_slab_eV": 10.45, "distance_to_its_periodic_image_ang": 8.2, "atoms_from_its_middle_ang": ["Ti -0.47 1.31 -0.10", "Ti 0.47 -1.31 0.10"], "nearest_slab_atoms_ang": ["O -0.36 -2.89 -0.12", "O -0.05 0.09 1.17", "O -0.72 3.17 -0.84", "W 0.64 2.39 -2.28", "W -1.26 -0.20 -2.20", "W 1.47 -0.18 -2.14", "W -0.47 -2.79 -2.07", "W -2.20 2.38 -2.20", "W 2.37 -2.77 -2.14"]}}, "lone_adatom": {"binding_against_the_free_atom_eV": {"r²SCAN+rVV10": 5.08, "RPBE": 5.03, "PBEsol": 5.92}, "in_r²SCAN+rVV10": {"each_atom's_nearest_in_the_slab_ang": ["O 1.76, O 1.98"], "heights_over_the_clean_slab's_highest_atom_but_H_ang": [0.96], "slab_bonds_parted": {"O–W": 2}, "largest_move_of_a_slab_atom_but_H_ang": 1.65, "bader_charge_e": 1.4, "atoms'_Hirshfeld_moments_muB": [0.0], "moment_of_the_cell_muB": 0.0, "work_function_eV": 4.25}}, "free_atom's_unpaired_electrons": {"r²SCAN+rVV10": 4.0, "RPBE": 3.7, "PBEsol": 4.0}, "bulk_metal_cohesive_energy_eV": {"r²SCAN+rVV10": 4.88, "RPBE": 4.81, "PBEsol": 5.82}, "clean_slab_in_r²SCAN+rVV10": {"work_function_eV": 5.13}, "notes_on_the_results": {"doubts": ["On the learned potentials, bonds of the slab parted under 100% of the clusters of four that were let down on it. Such structures are many, so a lower one may well have been missed, for the lone adatom too."]}, "run_times": ["relaxations with a learned potential, and not DFT, 3 runs (73 to 74 atoms): 4 to 15 s each on one shared H100.", "search for a cluster's structures on the learned potential PET-MAD-S v1.6.0, 2 runs (73 to 74 atoms): 223 to 439 s each on 8 vCPUs (AMD EPYC, Intel Xeon).", "search for a cluster's structures on the learned potential PET-OMat-S v1.0.0, 2 runs (73 to 74 atoms): 166 to 495 s each on 8 vCPUs (AMD EPYC, Intel Xeon).", "r²SCAN+rVV10 points of a first look at a cluster, in the DFT code, 10 runs (73 to 74 atoms): 15 to 22 s each on one H100.", "r²SCAN+rVV10 points of a first look at a cluster (first steps chosen on PET-MAD-S v1.6.0, corrected to them), in the DFT code, 4 runs (73 to 74 atoms): 20 to 23 s each on one H100.", "r²SCAN+rVV10 points of a first look at a cluster (first steps chosen on PET-OMat-S v1.0.0, corrected to them), in the DFT code, 2 runs (73 to 74 atoms): 22 to 26 s each on one H100.", "r²SCAN+rVV10 points that relax a cluster (first steps chosen on PET-MAD-S v1.6.0, corrected to them), in the DFT code (74 atoms): 16 s on one H100.", "r²SCAN+rVV10 points that relax a cluster, with the search for lower states, in the DFT code, 2 runs (73 to 74 atoms): 49 to 69 s each on one H100.", "r²SCAN+rVV10 points that relax a cluster, with the search for lower states (first steps chosen on PET-MAD-S v1.6.0, corrected to them), in the DFT code, 2 runs (73 to 74 atoms): 53 to 67 s each on one H100.", "RPBE points that relax a cluster, with the search for lower states, in the DFT code, 2 runs (73 to 74 atoms): 44 to 54 s each on one H100.", "PBEsol points that relax a cluster, with the search for lower states, in the DFT code, 2 runs (73 to 74 atoms): 23 to 36 s each on one H100.", "r²SCAN+rVV10 single points of a cluster lifted off its slab, with the search for lower states, in the DFT code (2 atoms): 26 s on one H100.", "r²SCAN+rVV10 relaxation of a clean slab (72 atoms): 1,632 s on 16 vCPUs (Intel Xeon).", "test of whether clusters break a slab's bonds, on the learned potential PET-MAD-S v1.6.0 (76 atoms): 115 s on 4 vCPUs (Intel Xeon).", "test of whether clusters break a slab's bonds, on the learned potential PET-OMat-S v1.0.0 (76 atoms): 148 s on 4 vCPUs (Intel Xeon).", "drawing of a cluster's random starts, 5 runs (73 to 75 atoms): 2 to 4 s each on 4 vCPUs (Intel Xeon).", "r²SCAN+rVV10 points that relax a cluster (first steps chosen on PET-OMat-S v1.0.0, corrected to them), in the DFT code (73 atoms): 29 s on one H100.", "RPBE relaxation of a clean slab, 2 runs (72 atoms): 111 to 597 s each on 16 vCPUs (Intel Xeon).", "PBEsol relaxation of a clean slab, 2 runs (72 atoms): 80 to 734 s each on 16 vCPUs (AMD EPYC, Intel Xeon).", "r²SCAN+rVV10 single point of a clean slab, with the search for lower states, in the DFT code (72 atoms): 975 s on 16 vCPUs (AMD EPYC).", "r²SCAN+rVV10 states of a free atom in the DFT code (1 atoms): 54 s on 8 vCPUs (AMD EPYC).", "r²SCAN+rVV10 relaxation of a bulk metal in the DFT code (2 atoms): 18 s on 8 vCPUs (AMD EPYC).", "RPBE single point of a clean slab, with the search for lower states, in the DFT code (72 atoms): 310 s on 16 vCPUs (AMD EPYC).", "RPBE states of a free atom in the DFT code (1 atoms): 61 s on 8 vCPUs (AMD EPYC).", "RPBE relaxation of a bulk metal in the DFT code (2 atoms): 9 s on 8 vCPUs (AMD EPYC).", "PBEsol single point of a clean slab, with the search for lower states, in the DFT code (72 atoms): 642 s on 16 vCPUs (AMD EPYC).", "PBEsol states of a free atom in the DFT code (1 atoms): 69 s on 8 vCPUs (AMD EPYC).", "PBEsol relaxation of a bulk metal in the DFT code (2 atoms): 9 s on 8 vCPUs (AMD EPYC)."]}